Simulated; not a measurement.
{"formula": "MgPd2Al3", "space_group": "P6/mmm", "property": "Bader charges", "method": {"name": "r²SCAN, with Bader's analysis of the density", "program": "our DFT code", "known_error": "In our tests on over 100 crystals, our DFT code's and VASP's mean charges of an element differed by 0.01 e in the median, and by about 0.3 e at most, in perchlorates, where our DFT code's match a calculation with all the electrons."}, "notes": ["Sites are numbered by element in the order of the structure's list, and are given only where an element's atoms differ by 0.05 e or more.", "A Bader charge is not an oxidation state: in a salt it's usually smaller, and in an alloy it also counts how the atoms share the space.", "Our own script averages the atoms' charges, and gives any maximum of the density on a bond between two like atoms of a non-metal or metalloid to those atoms.", "Electrons between the atoms, as in an electride, count as an atom's unless the density has a maximum there."], "structure": {"cell": {"a": 9.073, "c": 4.239}, "sites": [["Mg", "1a", 0, 0, 0], ["Mg", "2d", "1/3", "2/3", 0.5], ["Pd", "6l", 0.1815, 0.363, 0], ["Al", "3f", 0.5, 0, 0], ["Al", "6k", 0.3093, 0, 0.5]], "relaxed_in": "r²SCAN", "starting_structure": "a guess, made by putting other elements into another crystal's structure, and relaxing or resizing it with learned potentials"}, "values": {"mean_charges_e": {"Mg": 1.61, "Pd": -2.75, "Al": 1.3}, "charges_of_unlike_sites_e": {"Al1": 1.38, "Al2": 1.26}, "mean_basin_volumes_Å3": {"Mg": 7.0, "Pd": 30.6, "Al": 10.8}}, "ground_state": {"method": "r²SCAN", "program": "our DFT code", "energy_above_hull_meV_per_atom": 55, "magnetic_order": "none"}, "run_times": {"this_property": ["Our DFT code, r²SCAN single point with Bader charges (18 atoms, 432 k-points): 33 s on 16 vCPUs (Intel Xeon)."]}}